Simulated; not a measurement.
{"formula": "Ra2HfSnO6", "space_group": "Fm-3m", "property": "Bader charges", "method": {"name": "r²SCAN, with Bader's analysis of the density", "program": "our DFT code", "known_error": "In our tests on over 100 crystals, our DFT code's and VASP's mean charges of an element differed by 0.01 e in the median, and by about 0.3 e at most, in perchlorates, where our DFT code's match a calculation with all the electrons."}, "notes": ["A Bader charge is not an oxidation state: in a salt it's usually smaller, and in an alloy it also counts how the atoms share the space.", "Our own script averages the atoms' charges, and gives any maximum of the density on a bond between two like atoms of a non-metal or metalloid to those atoms.", "The values leave out spin–orbit coupling.", "The remaining notes are on the crystal's structure and ground state.", "Nearly all the compounds of Ra from which the hull is built are copies of like elements' compounds, so a missing competing phase is likelier than usual.", "The gap in r²SCAN is typically 20 to 30% too narrow, by our tests."], "values": {"mean_charges_e": {"Ra": 1.61, "Hf": 2.67, "Sn": 2.54, "O": -1.41}, "mean_basin_volumes_Å3": {"Ra": 24.1, "Hf": 9.9, "Sn": 9.9, "O": 13.3}}, "structure": {"cell": {"a": 8.394}, "sites": [["Ra", "8c", 0.25, 0.25, 0.25], ["Hf", "4a", 0, 0, 0], ["Sn", "4b", 0.5, 0.5, 0.5], ["O", "24e", 0.2502, 0, 0]], "relaxed_in": "r²SCAN", "starting_structure": "a guess, made by putting other elements into another crystal's structure, with its cell estimated from like compounds, by learned potentials and a fit to DFT's volumes"}, "ground_state": {"method": "r²SCAN", "program": "our DFT code", "energy_above_hull_meV_per_atom": 0, "magnetic_order": "none"}, "run_times": {"this_property": ["Our DFT code, r²SCAN single point with Bader charges (10 atoms, 7×7×7 k-mesh): 12 s on 4 vCPUs (Intel Xeon)."]}}